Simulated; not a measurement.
{"material": "P-3m1 HfS₂(0001) on C2/m AlNbO₄(001)", "family": "junctions of semiconductors and insulators", "design": {"substrate": "AlNbO4", "film": "HfS2", "fit": 1}, "method": "One abrupt interface between two stoichiometric slabs in vacuum, at 0 K, with the film strained to the substrate. Indices are on the axes of each space group's standard setting. Each crystal was relaxed beforehand in r²SCAN+rVV10 in VASP. The learned potential PET-MAD ranked its faces and endings, and with D3 chose the arrangement, and but for magnetic metals and some other magnets set the film's thinning and inner displacements and each slab's far face, which DFT holds as they are. r²SCAN+rVV10 in our DFT code (PAW, 480 eV, dipole correction) relaxed up to 6 Å on each side of the interface, and the same atoms of each slab alone, for up to three pairs of endings. The values are those of the pair with the highest work of separation less the cost of its two cuts, which is the potential's less what the bare slabs gain in DFT. Band edges are those of the unstrained bulk crystals in HSE06, plus any spin–orbit shift from r²SCAN in VASP, lined up by the atoms' potentials in each slab's middle, and followed to the interface along any field there.", "check_against_measurements": {"summary": "The valence offsets were compared with published measurements on 103 pairs, whatever face was measured, and the conduction offsets on 40, many of them derived from measured gaps. They were 0.91 and 0.93 eV off (root mean square). Half of the valence offsets were within 0.38 eV, but 19 missed by over 1 eV, and the worst by 3.9 eV. Sorted afterwards, those with a face that is said to be made neutral by a partly filled plane, or with a warning of a field, did no better than predicting no change, and those with a gap of over 6 eV were about 1.2 eV off. The work and the dipole are unchecked. About a fifth of the library was added after this comparison: most of its magnets, ordered alloys and semimetals, every crystal of over 24 atoms, and those with Pr, Nd or a noble gas.", "properties": {"valence offset": {"bar": "missed, with a mean error in a change of 0.92 eV, against a bar of 0.35 and 1.76 for predicting no change", "least_change_taken_as_resolved": "0.95 eV"}, "conduction offset": {"bar": "missed, with a mean error in a change of 0.70 eV, against a bar of 0.35 and 1.42 for predicting no change", "least_change_taken_as_resolved": "0.95 eV"}}}, "known_limit": "Our DFT code often warns that a k-mesh, which is shifted off Γ, lacks the crystal's symmetry. For 107 bulk crystals with that warning, the HSE06 gaps were within 0.1 eV of VASP's. Its effect on the slabs is untested.", "warnings": ["Nothing tests how far the two crystals would react in time, or whether this interface could be grown. Other faces, endings or oxygen contents can give very different values."], "substrate": {"formula": "AlNbO4", "space_group": "C2/m", "lattice_lengths_A": [12.107, 3.755, 6.469], "face": "(001)", "cells_in_the_ending": 1, "outer_planes_before_relaxing": "AlO₂, NbO at 0.5 Å, O at 2.1 Å, O at 2.4 Å", "on_the_relaxed_bare_face": "each element's outermost atom lies at a depth of 0.0 Å for O, 0.4 Å for Al and 0.6 Å for Nb", "hse06_gap_eV": 5.12, "r2scan_rvv10_gap_without_spin_orbit_coupling_eV": 4.04, "spin_orbit_coupling_included": true, "bare_ionisation_energy_eV": 8.36, "bare_electron_affinity_eV": 3.25}, "film": {"formula": "HfS2", "space_group": "P-3m1", "lattice_lengths_A": [3.63, 3.63, 5.885], "face": "(0001)", "cells_in_the_ending": 1, "outer_planes_before_relaxing": "S, Hf at 1.4 Å, S at 2.9 Å", "on_the_relaxed_bare_face": "each element's outermost atom lies at a depth of 0.0 Å for S and 1.4 Å for Hf", "note": "The lattice lengths are the unstrained crystal's, and the bare levels the strained film's.", "hse06_gap_eV": 1.85, "r2scan_rvv10_gap_without_spin_orbit_coupling_eV": 1.33, "spin_orbit_coupling_included": true, "bare_ionisation_energy_eV": 6.82, "bare_electron_affinity_eV": 4.98}, "fit": "4 cells of HfS₂(0001) on 2 of AlNbO₄(001), with [11-20] along [010], in 45.5 Å² and 120 atoms; the film is strained by +3.4% and −3.7% in the plane and +0.6% along its normal", "values": {"valence_offset_eV": 1.4, "conduction_offset_eV": -1.86, "work_of_separation_J_per_m2": 0.31, "shortest_distance_across_A": 3.08, "interface_dipole_eV": -0.13, "alignment": "straddling (type I), with the lower conduction edge in HfS₂ and the higher valence edge in HfS₂"}, "standard_errors": {}, "definitions": {"valence_offset_eV": "The film's valence edge less the substrate's.", "conduction_offset_eV": "The film's conduction edge less the substrate's.", "work_of_separation_J_per_m2": "The energy to part the interface into two relaxed slabs, with the film still strained.", "shortest_distance_across_A": "The shortest distance between an atom of the substrate and one of the film.", "interface_dipole_eV": "How far joining raises the film's levels against the substrate's, from where a common vacuum level puts them."}, "search": ["the learned potential PET-MAD, with D3's dispersion, relaxed 32 placings, and has a work of separation of 0.35 J/m² for this one", "AlNbO₄ ends, before relaxing and in one cell of its face, in AlO₂, NbO at 0.5 Å, O at 2.1 Å, O at 2.4 Å", "HfS₂ ends, before relaxing and in one cell of its face, in S, Hf at 1.4 Å, S at 2.9 Å"], "other_endings": [], "bonding": "shortest distance across 3.08 Å (S–O, the film's atom first); contacts within 1.17 times their covalent radii and 0.7 Å of both atoms' shortest: none", "structure": {"cell_A": [[3.755, 0.0, 0.0], [0.0, 12.107, 0.0], [0.0, 0.0, 53.76]], "symbols": "O O Al O Nb O O Nb O Al O O O O Al O Nb O O Nb O Al O O O O Al O Nb O O Nb O Al O O O O Al O Nb O O Nb O Al O O O O Al O Nb O O Nb O Al O O O O Al O Nb O O Nb O Al O O S Hf S S Hf S S Hf S S Hf S S Hf S S Hf S S Hf S S Hf S S Hf S S Hf S S Hf S S Hf S S Hf S S Hf S S Hf S S Hf S", "substrate_atoms": 72, "positions_from_the_learned_potential_A": [[1.88, 2.04, 6.73], [0.0, 4.27, 6.87], [1.88, 3.84, 7.11], [1.88, 5.83, 6.99], [1.88, 0.3, 7.38], [1.88, 3.74, 8.9], [1.88, 0.44, 9.17], [1.87, 3.88, 10.69], [3.75, 4.41, 10.89], [1.88, 0.29, 11.02], [1.88, 6.0, 11.24], [1.88, 2.11, 11.28], [1.88, 4.05, 12.97], [1.88, 0.17, 13.0], [1.88, 5.88, 13.21], [0.0, 1.76, 13.38], [1.88, 2.28, 13.59], [1.88, 5.72, 15.04], [1.88, 2.42, 15.37], [1.88, 5.86, 16.83], [1.88, 0.33, 17.03], [1.88, 2.27, 17.2], [0.0, 1.92, 17.41], [1.88, 4.1, 17.44], [1.88, 6.04, 19.13], [1.88, 2.15, 19.16], [3.75, 1.8, 19.38], [3.75, 3.74, 19.51], [1.88, 4.26, 19.71], [3.75, 1.65, 21.22], [1.88, 4.41, 21.48], [3.75, 1.8, 23.01], [1.87, 2.33, 23.37], [1.87, 4.29, 23.27], [3.75, 3.87, 23.49], [0.0, 0.07, 23.66], [3.75, 8.1, 6.73], [1.88, 10.33, 6.87], [0.0, 9.89, 7.11], [0.0, 11.88, 6.99], [3.75, 6.36, 7.38], [3.75, 9.79, 8.9], [3.75, 6.49, 9.17], [3.75, 9.94, 10.69], [1.88, 10.46, 10.89], [3.75, 6.34, 11.02], [0.0, 12.05, 11.24], [3.75, 8.17, 11.28], [0.0, 10.1, 12.97], [0.0, 6.23, 13.0], [0.0, 11.93, 13.21], [1.88, 7.81, 13.38], [3.75, 8.34, 13.59], [0.0, 11.77, 15.04], [0.0, 8.48, 15.37], [0.0, 11.92, 16.83], [0.0, 6.39, 17.03], [3.75, 8.32, 17.2], [1.88, 7.97, 17.41], [0.0, 10.15, 17.44], [3.75, 12.08, 19.13], [0.0, 8.21, 19.18], [1.88, 7.86, 19.42], [1.88, 9.8, 19.54], [0.0, 10.32, 19.75], [1.88, 7.72, 21.27], [0.0, 10.45, 21.53], [1.88, 7.84, 23.07], [0.01, 8.37, 23.46], [0.01, 10.35, 23.35], [1.88, 9.94, 23.55], [1.88, 6.08, 23.66], [1.93, 12.02, 47.03], [0.05, 0.88, 45.59], [0.05, 10.93, 44.15], [1.93, 11.89, 41.13], [0.06, 0.76, 39.69], [0.05, 10.81, 38.25], [1.93, 11.89, 35.21], [0.06, 0.76, 33.77], [0.05, 10.81, 32.33], [1.93, 11.74, 29.31], [0.05, 0.6, 27.87], [0.05, 10.64, 26.43], [0.06, 8.99, 47.03], [1.93, 9.96, 45.59], [1.93, 7.91, 44.15], [0.06, 8.86, 41.13], [1.93, 9.84, 39.69], [1.93, 7.78, 38.25], [0.06, 8.86, 35.21], [1.93, 9.84, 33.77], [1.93, 7.78, 32.33], [0.05, 8.71, 29.32], [1.93, 9.68, 27.89], [1.93, 7.64, 26.43], [1.93, 5.97, 47.03], [0.05, 6.93, 45.59], [0.05, 4.88, 44.15], [1.93, 5.84, 41.13], [0.06, 6.81, 39.69], [0.05, 4.75, 38.25], [1.93, 5.84, 35.21], [0.06, 6.81, 33.77], [0.05, 4.75, 32.33], [1.93, 5.7, 29.31], [0.05, 6.66, 27.88], [0.06, 4.61, 26.46], [0.06, 2.94, 47.03], [1.93, 3.91, 45.59], [1.93, 1.85, 44.15], [0.06, 2.81, 41.13], [1.93, 3.78, 39.69], [1.93, 1.73, 38.25], [0.06, 2.81, 35.21], [1.93, 3.78, 33.77], [1.93, 1.73, 32.33], [0.06, 2.65, 29.32], [1.93, 3.63, 27.9], [1.93, 1.58, 26.44]], "relaxed_positions_A": [[1.88, 2.04, 6.73], [0.0, 4.27, 6.87], [1.88, 3.84, 7.11], [1.88, 5.83, 6.99], [1.88, 0.3, 7.38], [1.88, 3.74, 8.9], [1.88, 0.44, 9.17], [1.87, 3.88, 10.69], [3.75, 4.41, 10.89], [1.88, 0.29, 11.02], [1.88, 6.0, 11.24], [1.88, 2.11, 11.28], [1.88, 4.05, 12.97], [1.88, 0.17, 13.0], [1.88, 5.88, 13.21], [0.0, 1.76, 13.38], [1.88, 2.28, 13.59], [1.88, 5.72, 15.04], [1.88, 2.42, 15.37], [1.88, 5.86, 16.83], [1.88, 0.33, 17.03], [1.88, 2.27, 17.2], [0.0, 1.92, 17.41], [1.88, 4.1, 17.44], [1.88, 6.04, 19.13], [1.88, 2.15, 19.16], [3.75, 1.8, 19.38], [3.75, 3.73, 19.52], [1.88, 4.26, 19.71], [3.75, 1.65, 21.22], [1.88, 4.4, 21.49], [3.75, 1.79, 23.0], [1.87, 2.33, 23.36], [1.88, 4.29, 23.27], [3.75, 3.86, 23.51], [0.0, 0.06, 23.66], [3.75, 8.1, 6.73], [1.88, 10.33, 6.87], [0.0, 9.89, 7.11], [0.0, 11.88, 6.99], [3.75, 6.36, 7.38], [3.75, 9.79, 8.9], [3.75, 6.49, 9.17], [3.75, 9.94, 10.69], [1.88, 10.46, 10.89], [3.75, 6.34, 11.02], [0.0, 12.05, 11.24], [3.75, 8.17, 11.28], [0.0, 10.1, 12.97], [0.0, 6.23, 13.0], [0.0, 11.93, 13.21], [1.88, 7.81, 13.38], [3.75, 8.34, 13.59], [0.0, 11.77, 15.04], [0.0, 8.48, 15.37], [0.0, 11.92, 16.83], [0.0, 6.39, 17.03], [3.75, 8.32, 17.2], [1.88, 7.97, 17.41], [0.0, 10.15, 17.44], [3.75, 12.08, 19.13], [0.0, 8.2, 19.18], [1.88, 7.86, 19.41], [1.88, 9.79, 19.53], [0.0, 10.31, 19.74], [1.88, 7.72, 21.27], [0.0, 10.45, 21.52], [1.88, 7.84, 23.06], [0.0, 8.37, 23.45], [0.0, 10.35, 23.33], [1.88, 9.93, 23.55], [1.88, 6.08, 23.66], [1.93, 12.02, 47.05], [0.05, 0.88, 45.61], [0.05, 10.93, 44.17], [1.93, 11.89, 41.16], [0.06, 0.75, 39.72], [0.05, 10.81, 38.28], [1.93, 11.89, 35.24], [0.06, 0.75, 33.8], [0.05, 10.81, 32.36], [1.93, 11.75, 29.36], [0.05, 0.61, 27.92], [0.05, 10.65, 26.48], [0.05, 8.99, 47.05], [1.93, 9.96, 45.61], [1.93, 7.91, 44.17], [0.05, 8.86, 41.16], [1.93, 9.83, 39.72], [1.93, 7.78, 38.28], [0.05, 8.86, 35.24], [1.93, 9.83, 33.8], [1.93, 7.78, 32.36], [0.05, 8.72, 29.37], [1.93, 9.69, 27.93], [1.93, 7.65, 26.47], [1.93, 5.96, 47.05], [0.05, 6.93, 45.61], [0.05, 4.88, 44.17], [1.93, 5.83, 41.16], [0.06, 6.81, 39.72], [0.05, 4.75, 38.28], [1.93, 5.83, 35.24], [0.06, 6.81, 33.8], [0.05, 4.75, 32.36], [1.93, 5.71, 29.36], [0.05, 6.67, 27.91], [0.05, 4.61, 26.5], [0.05, 2.94, 47.05], [1.93, 3.9, 45.61], [1.93, 1.85, 44.17], [0.05, 2.81, 41.16], [1.93, 3.78, 39.72], [1.93, 1.73, 38.28], [0.05, 2.81, 35.24], [1.93, 3.78, 33.8], [1.93, 1.73, 32.36], [0.05, 2.66, 29.37], [1.93, 3.65, 27.94], [1.93, 1.59, 26.49]], "largest_force_eV_per_A": 0.054}, "run_times": ["structure search with the learned potential PET-MAD and D3 (120 atoms): 266 s on 16 vCPUs (AMD EPYC).", "r²SCAN+rVV10 potentials and edges of a bulk crystal in our DFT code, 2 runs (3 to 12 atoms): 5 to 6 s each on 16 vCPUs (AMD EPYC).", "HSE06 band edges of a bulk crystal in our DFT code, 2 runs (3 to 12 atoms): 8 to 10 s each on 16 vCPUs (AMD EPYC).", "r²SCAN+rVV10 relaxation of a slab in our DFT code, 3 runs (48 to 120 atoms): 42 to 182 s each on 16 vCPUs (AMD EPYC, Intel Xeon).", "r²SCAN+rVV10 single point of a slab in our DFT code, 3 runs (48 to 120 atoms): 30 to 143 s each on 16 vCPUs (AMD EPYC)."]}